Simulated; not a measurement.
{"formula": "MoNi12In3", "space_group": "P4/mmm", "property": "orbital make-up of the electronic states", "method": {"name": "r²SCAN, with Löwdin's projections of the states", "program": "our DFT code", "known_error": "In our tests on 61 crystals, our DFT code and VASP agreed within 0.05 eV on a centre and 1 point on a share nine times in ten, but another choice of orbitals often changes a share by 10 to 60% of itself, and typically moves a centre by 0.1 eV, or by 0.3 for an early metal's d and 0.7 for a metal's p."}, "notes": ["Our DFT code projects the states on free atoms' orbitals, made orthogonal by Löwdin's method, and our own script averages over energy, so counts and shares are approximate.", "A shell's centre is the mean energy of the middle 80% of its filled states, over all its element's atoms, and its marks are the means around their 10% and 90% points. Its count includes its share of the bonds, so a formally empty shell has one too.", "Energies are from the Fermi level, and states are counted down to −12 eV, or −17 for Mo 4d, In 5s and In 5p. A shell may have gaps between its marks, so its centre is a mean and needn't be a level. Weight in a distant band can pull a mark far out, and the centre too.", "Densities of states are of both spins, and are converged to about 5%, except beside narrow peaks and in dips. Those at the Fermi level are averaged over about 0.1 eV, so beside a steep edge they take in its tail.", "The rest of the states lies in shells that aren't named, such as most elements' outer s, or in no orbital, as between the atoms. Most metals' empty p shells aren't projected on, so their neighbours' counts and shares take in part of that weight.", "These states are calculated without spin–orbit coupling, which would split In 5p."], "caution": "The crystal's structure or ground state is in some doubt; see the notes after the results.", "structure": {"cell": {"a": 3.669, "c": 14.661}, "sites": [["Mo", "1a", 0, 0, 0], ["Ni", "1c", 0.5, 0.5, 0], ["Ni", "1d", 0.5, 0.5, 0.5], ["Ni", "2h", 0.5, 0.5, 0.2442], ["Ni", "4i", 0, 0.5, 0.1155], ["Ni", "4i", 0, 0.5, 0.3735], ["In", "1b", 0, 0, 0.5], ["In", "2g", 0, 0, 0.2477]], "relaxed_in": "r²SCAN", "starting_structure": "a guess, made by putting other elements into a known structure and scaling its cell"}, "values": {"filled_shells": {"Mo 4d": {"electrons_per_atom": 5.3, "centre_eV": -3.82, "lower_mark_eV": -5.5, "upper_mark_eV": -1.4}, "Ni 3d": {"electrons_per_atom": 8.9, "centre_eV": -1.92, "lower_mark_eV": -3.6, "upper_mark_eV": -0.7}, "In 5s": {"electrons_per_atom": 1.3, "centre_eV": -6.77, "lower_mark_eV": -9.2, "upper_mark_eV": -2.4}, "In 5p": {"electrons_per_atom": 2.5, "centre_eV": -4.1, "lower_mark_eV": -7.3, "upper_mark_eV": -1.7}}, "states_at_the_fermi_level_per_eV_per_atom": 0.47, "mean_states_per_eV_per_atom_in_ranges_from_the_fermi_level": {"−1.5 to 0 eV": 1.85, "−0.3 to 0 eV": 0.53, "0 to 0.3 eV": 0.63, "0 to 1.5 eV": 0.61}, "shares_at_the_fermi_level_percent": {"Ni 3d": 79, "Mo 4d": 9, "In 5p": 5, "In 5s": 2, "the rest": 5}, "states_at_the_fermi_level_per_eV_per_atom_of_its_element": {"Mo 4d": 0.65, "Ni 3d": 0.5, "In 5s": 0.052, "In 5p": 0.12}}, "ground_state": {"method": "r²SCAN", "program": "our DFT code", "energy_above_hull_meV_per_atom": 43, "magnetic_order": "ferromagnetic", "kind_of_order_is_decided_in_this_method": false}, "notes_on_the_results": {"notes": ["Within 1.5 eV of the Fermi level the density of states, per eV and atom and averaged over about 0.1 eV, is highest (2.72) at −1.20 eV. Within 1.5 eV of the Fermi level it is lowest (0.30) at the upper end of that range.", "The remaining notes are on the crystal's structure and ground state.", "The magnetic order is undecided, since the lowest states are too close to rank with confidence. DFT often gives a metal weak moments that the real one lacks, so this one's may not be real."]}, "run_times": {"this_property": ["Our DFT code, r²SCAN single point with density of states (16 atoms, 300 k-points, 1,620-point k-mesh for the density of states, spin-polarised): 90 s on 16 vCPUs (Intel Xeon)."]}}